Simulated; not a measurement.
{"formula": "Fr2KInSb2", "space_group": "Ibam", "property": "orbital make-up of the electronic states", "method": {"name": "r²SCAN+rVV10, with Löwdin's projections of the states", "program": "our DFT code", "known_error": "In our tests on 61 crystals, our DFT code and VASP agreed within 0.05 eV on a centre and 1 point on a share nine times in ten, but another choice of orbitals often changes a share by 10 to 60% of itself, and typically moves a centre by 0.1 eV, or by 0.3 for an early metal's d and 0.7 for a metal's p."}, "notes": ["Our DFT code projects the states on free atoms' orbitals, made orthogonal by Löwdin's method, and our own script averages over energy, so counts and shares are approximate.", "A shell's centre is the mean energy of the middle 80% of its filled states, over all its element's atoms, and its marks are the means around their 10% and 90% points. Its count includes its share of the bonds, so a formally empty shell has one too.", "Energies are from the valence-band top, and states are counted down to −17 eV. A shell may have gaps between its marks, so its centre is a mean and needn't be a level. Weight in a distant band can pull a mark far out, and the centre too.", "The shares of the highest filled and the lowest empty state are means over any states that are degenerate with them. Those within 0.3 eV can differ, since a flatter band nearby can outweigh that state.", "These states are calculated without spin–orbit coupling, which would split In 5p and Sb 5p.", "The remaining notes are on the crystal's structure and ground state.", "Nearly all the compounds of Fr from which the hull is built are copies of like elements' compounds, so a missing competing phase is likelier than usual.", "Without spin–orbit coupling, a narrow gap in r²SCAN+rVV10 of a compound of Sb, Te, Hg or Tl can be too wide as well as too narrow.", "With spin–orbit coupling a gap in r²SCAN+rVV10 is usually too narrow, so it needn't be nearer the real one than the gap without."], "caution": "Some of these results are doubtful; see the notes after them.", "values": {"filled_shells": {"K 3p": {"electrons_per_atom": 6.0, "centre_eV": -14.66, "lower_mark_eV": -14.8, "upper_mark_eV": -14.5}, "In 5s": {"electrons_per_atom": 1.2, "centre_eV": -5.18, "lower_mark_eV": -9.4, "upper_mark_eV": -4.0}, "In 5p": {"electrons_per_atom": 1.9, "centre_eV": null, "lower_mark_eV": null, "upper_mark_eV": -0.9}, "Sb 5s": {"electrons_per_atom": 1.7, "centre_eV": -8.1, "lower_mark_eV": -9.4, "upper_mark_eV": -5.3}, "Sb 5p": {"electrons_per_atom": 4.2, "centre_eV": -1.06, "lower_mark_eV": -3.5, "upper_mark_eV": -0.2}}, "shares_within_0.3_eV_of_the_valence_band_top_percent": {"Sb 5p": 91, "In 5p": 1, "the rest": 8}, "shares_within_0.3_eV_of_the_conduction_band_bottom_percent": {"Sb 5p": 27, "In 5s": 26, "In 5p": 2, "Sb 5s": 2, "the rest": 42}, "shares_of_the_highest_filled_state_percent": {"Sb 5p": 94, "the rest": 5}, "shares_of_the_lowest_empty_state_percent": {"Sb 5s": 27, "Sb 5p": 6, "In 5s": 4, "the rest": 63}}, "structure": {"cell": {"a": 7.941, "b": 17.101, "c": 7.589}, "sites": [["Fr", "8j", 0.2594, 0.3276, 0], ["K", "4a", 0, 0, 0.25], ["In", "4b", 0.5, 0, 0.25], ["Sb", "8j", 0.1958, 0.5937, 0]], "relaxed_in": "r²SCAN+rVV10", "starting_structure": "a guess, made by putting other elements into another crystal's structure, with its cell estimated from like compounds, by learned potentials and a fit to DFT's volumes"}, "ground_state": {"method": "r²SCAN+rVV10", "program": "our DFT code", "energy_above_hull_meV_per_atom": 0, "magnetic_order": "none"}, "notes_on_the_results": {"notes": ["Part of In 5p lies far down, among the s bands, which pull its lower mark down to −8.8 eV, and can pull its centre too, which comes out at −3.33 eV, so neither is given as a value.", "The highest energy at which K 3p holds most of the states is −14.70 eV, with no empty range between that and the next filled states.", "The rest of the states lies in shells that aren't named, such as most elements' outer s, or in no orbital, as between the atoms. At the conduction-band bottom it is so large that the named shells are a poor description. Most metals' empty p shells aren't projected on, so their neighbours' counts and shares take in part of that weight."]}, "run_times": {"this_property": ["Our DFT code, r²SCAN+rVV10 single point with density of states (12 atoms, 5×5×5 k-mesh, 8×8×8 k-mesh for the density of states): 1.7 min on 16 vCPUs (Intel Xeon)."]}}